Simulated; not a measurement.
{"reaction": "MoO2(C2H5)Br + Zn(C2H5)2 → MoO2(C2H5)2 + Zn(C2H5)Br", "what": "Exchange of ligands in the gas: Br on Mo changes places with C2H5 on the Zn of Zn(C2H5)2.", "about": "One reaction of two uncharged molecules in the gas. The first is a precursor for atomic layer or chemical vapour deposition, a fragment of one or the product of its earlier exchanges, and the other a co-reactant, etchant, by-product or radical that it may meet. Such reactions run where doses overlap, and are only analogues of those on a surface. The reaction was listed by rule, so the same pair may react faster in another way, and its molecules may never have been made. Each is taken as a monomer, though some, such as BH3 and many of Al's, dimerise. Formulas show which atoms are joined, and no multiple bonds.", "method": {"program": "PySCF 2.15.1, in Gaussian basis sets with density fitting. Elements beyond Kr have scalar-relativistic core potentials, and lighter ones no relativity.", "search": "The learned potential OrbMol-v2 searched each molecule's shapes, conformers and spins. It sought the path from random guesses with the bonds half made, and by drawing the free molecules together, and followed each saddle down on both sides. Isomers of one complex are taken to interconvert freely.", "structures": "The lowest few forms of each molecule and the lowest path's saddles were relaxed in ωB97X-D3(BJ), in def2-TZVP with def2-SVP on C and H. So were that path's intermediates, and the reactants' complex and the deepest one where the potential binds them by over 34 kJ/mol, in one whole spin. That functional also gave the harmonic vibrations (by finite differences), the dipoles, the Mayer bond orders and the Hirshfeld charges, whose free atoms are spherical, spin-restricted Hartree–Fock ones. A structure that is marked as repeated is ωB97X-V's instead, as are its vibrations.", "energies": "Single points on those structures in def2-TZVPD, with no counterpoise correction. ωB97M-V is the main method, and each molecule has the spin that is lowest in it. Open shells are unrestricted, and so is a singlet saddle, pair's complex or molecule with a partly filled d shell, where ωB97X-D3(BJ) finds that lower. Those states were tested for stability only in that functional, from which the others start. The d⁰ molecules of Cr, Ru and Os were tested too, unless a doubt says otherwise, but are taken as open shells only where all four functionals prefer that by 8 kJ/mol or more, since exact exchange favours it. Other singlet molecules are restricted and untested. r²SCAN has no exact exchange, and usually puts barriers too low. Spin–orbit coupling is left out, but for the levels of free O, OH and halogen atoms, which are from separate first-order PBE0 runs in our DFT code.", "CCSD(T)": "On restricted Hartree–Fock orbitals with a frozen core, in def2-TZVPP, plus MP2's change on going to def2-QZVPP. It isn't extrapolated to a complete basis. Transition metals' outer s and p shells, and the d shells of Ga to Br and In to I, are correlated in these valence bases with no counterpoise correction, which overbinds their saddles and complexes (by up to 26 kJ/mol, or 39%, in a few tests in MP2).", "thermal_terms": "Ideal gases at 1 bar, of rigid rotors with unscaled harmonic vibrations, each in one conformer. The entropy of modes under about 100 cm⁻¹ is damped by Grimme's formula. All the methods share these terms."}, "known_errors": ["Against measurements on small molecules, ωB97M-V missed three of our five marks. Its reaction enthalpies are off by 7 kJ/mol on average (8%) in 27 cases with no transition metal, which passed, and by 20 (24%) in 14 with one, which missed. Its 16 rates of abstraction are off threefold on average, which passed. Its 12 other rates are off twentyfold, and their changes between like cases by 106%, which missed. The worst are its only two of transition metals: Ti(NMe2)4 with NH3 is ten million times too slow, for no known reason, and Fe(CO)4 with H2, which changes spin, 20,000 times too fast. Its 20 activation energies are off by 7 kJ/mol (42%), which missed. In that order CCSD(T), which lacks that Ti case, is off by 6%, 16%, elevenfold, eightfold and 21%. Four more cases have no calculated rate. Nearly all the rates are of silanes and germanes, and none is of Mo, W, Ru, Rh or Ir, nor of an exchange between centres, a silylation, an addition to an oxo or a transfer of O.", "In 47 random cases with a rate, most of them small, a separate search from other random starts gave one over ten times higher in 1 (2%), by 300,000 times, and over ten times lower in 2.", "DFT refines only the potential's lowest saddle for a stage, unless that fails. "], "molecules": {"MoO2(C2H5)Br": {"spin": "singlet", "reacting_bonds": ["Mo–Br 2.40 Å, order 1.00"], "charges_e": ["Mo +0.85"], "dipole_D": 2.93, "symmetry_number": 1}, "Zn(C2H5)2": {"spin": "singlet", "reacting_bonds": ["Zn–C 1.96 Å, order 0.97"], "charges_e": ["Zn +0.48"], "dipole_D": 0.13, "symmetry_number": 2}, "MoO2(C2H5)2": {"spin": "singlet", "reacting_bonds": ["Mo–C 2.10 Å, order 0.99"], "charges_e": ["Mo +0.87"], "dipole_D": 4.09, "symmetry_number": 2}, "Zn(C2H5)Br": {"spin": "singlet", "reacting_bonds": ["Zn–Br 2.24 Å, order 1.04"], "charges_e": ["Zn +0.48"], "dipole_D": 2.51, "symmetry_number": 1}}, "reaction_enthalpy_at_298_K_kJ_mol": {"ωB97M-V": -39.5, "PW6B95-D3(BJ)": -38.1, "PBE0-D3(BJ)": -38.7, "r²SCAN-D4": -34.2, "CCSD(T)": -28.4, "range": "11.1 kJ/mol, 31% of their mean size", "signs": "agree"}, "of_which_zero_point_kJ_mol": 0.2, "reaction_entropy_at_298_K_J_mol_K": -12.1, "ωB97M-V_reaction_free_energy_at_1_bar_kJ_mol": {"100 °C": -35.0, "200 °C": -34.0, "300 °C": -32.9, "400 °C": -31.9}, "paths": [{"whole_spin": "singlet", "tries": 208, "path": "The lowest found, which DFT didn't confirm whole, so it has no rate. A lower one may exist.", "stages": [{"no_saddle_in_DFT": "The potential has one between the reactants' complex and the products' complex. DFT converged one from it, but its descents didn't reach those minima.", "electronic_energy_of_the_potentials_saddle_over_the_free_reactants_kJ_mol": {"ωB97M-V": -29.8, "PW6B95-D3(BJ)": -33.8, "PBE0-D3(BJ)": -27.5, "r²SCAN-D4": -25.7, "range": "8.1 kJ/mol, 28% of their mean size", "signs": "agree"}}], "lowest_complexes_found": [{"what": "the reactants' complex", "enthalpy_over_the_free_reactants_at_298_K_kJ_mol": {"ωB97M-V": -24.5, "PW6B95-D3(BJ)": -29.6, "PBE0-D3(BJ)": -23.7, "r²SCAN-D4": -24.3, "range": "5.9 kJ/mol, 23% of their mean size", "signs": "agree"}, "entropy_at_298_K_J_mol_K": -189.9, "parting": ["Mo–Br 2.40 Å, order 1.03", "Zn–C 1.97 Å, order 0.96"], "forming": ["Mo–C 3.69 Å, order 0.00", "Zn–Br 3.27 Å, order 0.00"], "charge_on_the_first_reactants_atoms_e": 0.11}]}], "run_times": ["search over shapes, conformers and spins, with the learned potential OrbMol-v2, 4 runs (9 to 17 atoms): 22 to 92 s each on 4 vCPUs (AMD EPYC).", "ωB97X-D3(BJ) relaxations and vibrations, and single points in four functionals, in PySCF, 3 runs (11 to 17 atoms): 303 to 802 s each on 8 vCPUs (AMD EPYC).", "ωB97X-D3(BJ) relaxations and vibrations, and single points in four functionals, in PySCF (9 atoms): 320 s on 4 vCPUs (AMD EPYC).", "search for a reaction's path, with the learned potential OrbMol-v2, 2 runs (26 atoms): 1,416 to 1,693 s each on 16 vCPUs (AMD EPYC).", "ωB97X-D3(BJ) saddle search and vibrations, and single points in four functionals, in PySCF (26 atoms): 19,883 s on 16 vCPUs (AMD EPYC).", "ωB97X-D3(BJ) relaxation of a complex, its vibrations, and single points in four functionals, in PySCF, 2 runs (26 atoms): 5,304 to 6,690 s each on 16 vCPUs (AMD EPYC).", "ωB97X-V relaxation of a complex, its vibrations, and single points in four functionals, in PySCF (26 atoms): 7,455 s on 32 vCPUs (AMD EPYC).", "CCSD(T) in a triple-zeta basis, and MP2 in that and a quadruple-zeta one, in PySCF, 3 runs (9 to 15 atoms): 474 to 1,568 s each on 16 vCPUs (AMD EPYC, Intel Xeon).", "CCSD(T) in a triple-zeta basis, and MP2 in that and a quadruple-zeta one, in PySCF (17 atoms): 3,294 s on 32 vCPUs (AMD EPYC)."]}